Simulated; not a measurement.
{"formula": "La5Sn3O", "space_group": "I4/mcm", "property": "magnetic ground state among collinear orders", "method": {"name": "r²SCAN", "program": "dft", "known_error": "On metals with no moment on V to Ni or in an f shell in our tests, it told rightly whether a magnet has a net moment or is an antiferromagnet in 4 of 7, gave moments to 7 of 18 that have no magnetic order, and made weak magnets' moments several times too large. Its competing phases and elements may have used one too. Put on one zero, their energies agreed within 0.13 meV per atom in nine of ten, but about one magnetic run in fifty ended in another state."}, "notes": ["The moments are spins alone, and a site's is that within a sphere whose radius is about 0.4 of its atom's shortest bond.", "A label such as La1 counts that element's sites, in the structure's order.", "The values with spin–orbit coupling rest on a further run, with no atom moved and the spins started along c. All the others leave it out.", "The polarisation is averaged over about 0.1 eV."], "caution": "Some of these results are doubtful; see the notes after them.", "structure": {"cell": {"a": 8.719, "c": 14.607}, "sites": [["La", "4c", 0, 0, 0], ["La", "16l", 0.1521, 0.6521, 0.1498], ["Sn", "4a", 0, 0, 0.25], ["Sn", "8h", 0.3571, 0.8571, 0], ["O", "4b", 0, 0.5, 0.25]], "relaxed_in": "r²SCAN", "starting_structure": "a guess, made by putting other elements into another crystal's structure, and relaxing or resizing it with learned potentials"}, "values": {"magnetic_order": "ferromagnetic", "kind_of_order_is_decided_in_this_method": true, "net_moment_μB_per_formula_unit": 0.95, "magnetisation_T": 0.04, "site_moments_μB": {"La1": 0.07, "La2": 0.04, "Sn1": -0.04, "Sn2": -0.03}, "spin_polarisation_at_fermi_level_percent": 59, "with_spin_orbit": {"net_spin_moment_μB_per_formula_unit": 0.79}, "without_it_on_the_same_k_points": {"net_spin_moment_μB_per_formula_unit": 0.77}, "list_of_orders": [{"order": "parallel spins", "energy_meV_per_magnetic_atom": 0}, {"order": "no moments", "energy_meV_per_magnetic_atom": 8.5}]}, "ground_state": {"method": "r²SCAN", "program": "dft", "energy_above_hull_meV_per_atom": 0}, "notes_on_the_results": {"notes": ["By their coarse meshes of k-points, the list's energies can be several meV off.", "DFT often gives a metal weak moments that the real one lacks, so this one's may not be real.", "This is the lowest state found from seven collinear starts. The list's distances and energies, per La, are from rougher runs with fewer k-points, on the structure relaxed from parallel spins. With the full k-points, and relaxed only where that promised a gain, the best other state lies 6.8 meV per La higher. Most of the moment lies outside the spheres of the atoms that count as magnetic, so these energies aren't couplings between those atoms' spins."]}}